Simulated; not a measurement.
{"formula": "GeNb3(PO4)6", "space_group": "R3", "property": "orbital make-up of the electronic states", "method": {"name": "r²SCAN, with Löwdin's projections of the states", "program": "our DFT code", "known_error": "In our tests on 61 crystals, our DFT code and VASP agreed within 0.05 eV on a centre and 1 point on a share nine times in ten, but another choice of orbitals often changes a share by 10 to 60% of itself, and typically moves a centre by 0.1 eV, or by 0.3 for an early metal's d and 0.7 for a metal's p."}, "notes": ["Our DFT code projects the states on free atoms' orbitals, made orthogonal by Löwdin's method, and our own script averages over energy, so counts and shares are approximate.", "A shell's centre is the mean energy of the middle 80% of its filled states, over all its element's atoms, and its marks are the means around their 10% and 90% points. Its count includes its share of the bonds, so a formally empty shell has one too.", "Energies are from the valence-band top, and states are counted down to −12 eV, or −17 for Ge 4s. A shell may have gaps between its marks, so its centre is a mean and needn't be a level. Weight in a distant band can pull a mark far out, and the centre too.", "The shares of the highest filled and the lowest empty state are means over any states that are degenerate with them. Those within 0.3 eV can differ, since a flatter band nearby can outweigh that state.", "The rest of the states lies in shells that aren't named, such as most elements' outer s, or in no orbital, as between the atoms. Most metals' empty p shells aren't projected on, so their neighbours' counts and shares take in part of that weight.", "The remaining notes are on the crystal's structure and ground state.", "r²SCAN can choose the wrong magnetic order, or give one to a crystal that really has none."], "caution": "Some of these results are doubtful; see the notes after them.", "structure": {"cell": {"a": 8.596, "c": 21.894}, "sites": [["Ge", "3a", 0, 0, -0.0011], ["Nb", "3a", 0, 0, 0.2159], ["Nb", "3a", 0, 0, 0.4968], ["Nb", "3a", 0, 0, 0.7125], ["P", "9b", 0.0088, 0.2797, 0.1017], ["P", "9b", 0.0162, 0.7171, 0.6063], ["O", "9b", -0.0038, 0.8069, 0.2637], ["O", "9b", 0.0489, 0.2173, 0.7607], ["O", "9b", 0.0299, 0.8255, 0.5487], ["O", "9b", 0.0571, 0.2018, 0.0472], ["O", "9b", 0.1604, 0.7018, 0.3275], ["O", "9b", 0.164, 0.4719, 0.1101], ["O", "9b", 0.1565, 0.4816, 0.8275], ["O", "9b", 0.1934, 0.7216, 0.6146]], "relaxed_in": "r²SCAN", "starting_structure": "a guess, made by putting other elements into another crystal's structure, and relaxing or resizing it with learned potentials"}, "values": {"filled_shells": {"Ge 4s": {"electrons_per_atom": 0.6, "centre_eV": -13.4, "lower_mark_eV": -13.9, "upper_mark_eV": -9.4}, "Ge 4p": {"electrons_per_atom": 0.8, "centre_eV": -9.6, "lower_mark_eV": -11.4, "upper_mark_eV": -6.3}, "Nb 4d": {"electrons_per_atom": 2.4, "centre_eV": -7.21, "lower_mark_eV": -10.4, "upper_mark_eV": -2.3}, "P 3p": {"electrons_per_atom": 1.0, "centre_eV": -8.68, "lower_mark_eV": -10.3, "upper_mark_eV": -5.7}, "O 2p": {"electrons_per_atom": 4.8, "centre_eV": -6.24, "lower_mark_eV": -9.7, "upper_mark_eV": -4.0}}, "shares_within_0.3_eV_of_the_valence_band_top_percent": {"Nb 4d": 71, "O 2p": 19, "P 3p": 4, "the rest": 6}, "shares_within_0.3_eV_of_the_conduction_band_bottom_percent": {"Nb 4d": 70, "O 2p": 19, "P 3p": 5, "the rest": 6}, "shares_of_the_highest_filled_state_percent": {"Nb 4d": 71, "O 2p": 20, "P 3p": 3, "the rest": 6}, "shares_of_the_lowest_empty_state_percent": {"Nb 4d": 70, "O 2p": 19, "P 3p": 5, "the rest": 7}, "other_spins_edge_below_the_valence_band_top_eV": 3.56, "other_spins_edge_above_the_conduction_band_bottom_eV": 0.2, "top_and_bottom_have_opposite_spins": false}, "ground_state": {"method": "r²SCAN", "program": "our DFT code", "energy_above_hull_meV_per_atom": 1, "magnetic_order": "ferromagnetic"}, "notes_on_the_results": {"notes": ["What a shell has below the lowest energy that is counted, as in the 2s bands of N, O and F, is left out, so its count can be short. That limit may run through a band here, so the marks and centres of Ge 4p and P 3p may depend on it.", "The remaining notes are on the crystal's structure and ground state.", "Without a U, the gap in r²SCAN of a compound with moments on an open d shell can be several times too narrow."]}, "run_times": {"this_property": ["Our DFT code, r²SCAN single point with density of states (34 atoms, 4×4×4 k-mesh, 8×8×8 k-mesh for the density of states, spin-polarised): 3.0 min on 16 vCPUs (AMD EPYC)."]}}